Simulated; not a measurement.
{"subject": "Diffusion of O along the Σ11 (113)[1-10] symmetric tilt boundary of Au (fcc)", "series": ["Solutes and the host's own atoms diffusing along the Σ11 (113)[1-10] symmetric tilt boundary of Au (fcc), in which the moving element changes", "Diffusion of O along grain boundaries of Au (fcc), in which the boundary changes", "Diffusion of O along the Σ11 (113)[1-10] symmetric tilt boundary of metals, in which the host changes"], "method": "Plane-wave PAW r²SCAN, at a cutoff of 540 eV, with no spin–orbit coupling, zero-point energy, tunnelling or entropy. The periodic cell has 110 sites and one defect, 8.7 Å from its images. Its size is fixed, as are the atoms at its second boundary, 13.8 Å away. The perfect crystal's cell has 108 sites, and meshes that are about as dense. A learned potential proposed the defect's forms and the hops between them, some of several atoms at once, within about 4.5 Å of the boundary. An optimiser of ours then relaxed on r²SCAN's forces the forms that might be lowest, and the forms and saddles of the lowest routes, aiming at 0.03 eV/Å, on 6 k-points and with a Gaussian smearing of 0.25 eV. Those runs had no spin. Hops in which atoms pass from site to site in a ring round the cell were left out. Each relaxed hop was traced from end to end, in steps that move no atom by more than about 1 Å, so a short one may have no points but its ends and its top. No frequencies were calculated. Each energy is a single point on 29 k-points, with a search for lower electronic states, extrapolated from a smearing of 0.15 eV. There the program solves a few k-points and interpolates to the rest, and the search's trials take a coarser mesh. The other methods are such single points on r²SCAN's deciding structures, on 29 k-points, scaled to their own volume of Au: PBEsol (510 eV, lengths × 0.9893) and RPBE (510 eV, lengths × 1.0183). Lengths, charges and moments are r²SCAN's. A route is a chain of hops that carries O on without end, at least partly along the named direction, and its migration barrier is its highest point over that defect's lowest form. Each activation energy counts from the lowest state in its own cell, so where the boundary binds the mover it can have a higher one than the crystal and still carry more. An activation energy adds the cost of forming that defect from the lowest state of O in the same cell, with the host's atoms taken from or given to the perfect crystal. O was made to travel only as an interstitial.", "known_errors": "In random cases without a gap, a second search, twice as hard and on another potential, changed the easiest direction's value by 0.03 eV on average (2% of the mean value), and by over 0.1 eV in 4 of 32, and the other direction's by 0.02 eV on average (1% of the mean value), and by over 0.1 eV in 3 of 32. In tests, mostly of metals' grain boundaries, a new search in a cell of about twice the area changed the easiest direction's value by 0.15 eV on average (8% of the mean value), and by over 0.1 eV in 7 of 12, and the other direction's by 0.13 eV on average (6% of the mean value), and by over 0.1 eV in 3 of 11. One ordered boundary or interface at 0 K isn't a real one, which is more disordered and has many routes.", "lab_check": "This sort missed its lab check, of activation energies in metals. Differences between guests in one metal were off by 0.41 eV, or 148% of their measured size. Differences between metals' self-diffusion were off by 0.50 eV, or 54% of their measured size. Most guests' measurements are of the triple product, which includes segregation, and were compared with the route's top over the guest in the perfect crystal. The median of three of our higher-energy boundaries stood for a polycrystal. Each was taken in its easiest direction, though a real polycrystal needs the harder ones too.", "clean_boundary": {"method": "r²SCAN", "crystal": "fcc", "sigma": 11, "disorientation_deg": 50.48, "energy_J_m2": 0.129, "excess_volume_A": 0.14, "work_of_separation_J_m2": 2.0, "roomiest_hole_radius_A": 2.22, "roomiest_hole_radius_in_the_bulk_A": 2.06, "repeat_in_coincidence_cells": 1, "found_by": "A search of 3,383 trials on interatomic potentials, ranked by the learned PET-MAD, varied the grains' slide, the boundary's number of atoms and its repeat, at the crystal's composition. r²SCAN relaxed the lowest candidates, and this is the lowest of those that ended soundly, or the simplest that ties with it."}, "in_the_perfect_crystal": [{"defect": "O on a site", "searched": {"PET-MAD": {"starts": 5, "forms": 1}, "r²SCAN": {"forms": 1}}, "forms": [{"form": "A", "O": {"neighbours_A": {"Au": [2.16, 2.16, 2.17]}, "next_atom_beyond_those_A": 3.16, "Voronoi_volume_A3": 16.8, "from_the_nearest_Au_site_A": 1.29, "Bader_charge_e": -0.84}, "over_the_lowest_form_eV": {"r²SCAN": 0.0}}], "lowest_form_over_the_lowest_state_of_O_here_eV": {"r²SCAN": 0.04, "PBEsol": 0.0, "RPBE": 0.0}}, {"defect": "O as an interstitial", "searched": {"PET-MAD": {"starts": 23, "forms": 2, "paths": 8}, "r²SCAN": {"forms": 2, "paths": 6}}, "forms": [{"form": "A", "O": {"neighbours_A": {"Au": [2.14, 2.14, 2.14, 2.15]}, "next_atom_beyond_those_A": 3.41, "Voronoi_volume_A3": 13.9, "Bader_charge_e": -0.89}, "over_the_lowest_form_eV": {"r²SCAN": 0.0}}, {"form": "B", "O": {"neighbours_A": {"Au": [2.3, 2.3, 2.3, 2.31, 2.31, 2.31]}, "next_atom_beyond_those_A": 3.54, "Voronoi_volume_A3": 12.2, "Bader_charge_e": -0.92}, "over_the_lowest_form_eV": {"r²SCAN": 0.53}}], "lowest_form_over_the_lowest_state_of_O_here_eV": {"r²SCAN": 0.0, "PBEsol": 0.03, "RPBE": 0.05}, "main_hops": [{"hop": 1, "between_forms": ["A", "B"], "atoms_that_move_A": [["O", 1.79]], "O_at_the_top": {"neighbours_A": {"Au": [2.15, 2.16, 2.17]}, "next_atom_beyond_those_A": 2.54, "Voronoi_volume_A3": 12.6, "Bader_charge_e": -0.9}, "top_over_its_two_ends_eV": {"r²SCAN": [0.57, 0.04]}, "top_over_the_lowest_form_eV": {"r²SCAN": 0.57}}], "lowest_route_in_any_direction": {"hops_in_a_repeat": 2, "repeat_A": 2.91, "highest_hop": 1, "migration_barrier_eV": {"r²SCAN": 0.57, "PBEsol": 0.6, "RPBE": 0.51}}}], "at_the_boundary": [{"defect": "O on a site", "searched": {"PET-MAD": {"starts": 20, "forms": 6}, "r²SCAN": {"forms": 5}}, "forms": [{"form": "A", "O": {"height_A": 0.04, "neighbours_A": {"Au": [2.14, 2.17, 2.25, 2.25]}, "next_atom_beyond_those_A": 3.35, "Voronoi_volume_A3": 16.5, "from_the_nearest_Au_site_A": 1.81, "Bader_charge_e": -0.87}, "over_the_lowest_form_eV": {"r²SCAN": 0.0}}], "lowest_form_over_the_lowest_state_of_O_here_eV": {"r²SCAN": 0.17, "PBEsol": 0.22, "RPBE": 0.02}}, {"defect": "O as an interstitial", "searched": {"PET-MAD": {"starts": 61, "forms": 12, "paths": 123}, "r²SCAN": {"forms": 4, "paths": 5, "further_tops_looked_at": 8}}, "forms": [{"form": "A", "O": {"height_A": 0.01, "neighbours_A": {"Au": [2.19, 2.27, 2.27, 2.27, 2.27]}, "next_atom_beyond_those_A": 3.41, "Voronoi_volume_A3": 13.7, "Bader_charge_e": -0.89}, "over_the_lowest_form_eV": {"r²SCAN": 0.0}}, {"form": "B", "O": {"height_A": 1.48, "neighbours_A": {"Au": [2.13, 2.17, 2.17, 2.17]}, "next_atom_beyond_those_A": 3.32, "Voronoi_volume_A3": 14.6, "Bader_charge_e": -0.89}, "over_the_lowest_form_eV": {"r²SCAN": 0.19}}, {"form": "C", "O": {"height_A": 0.86, "neighbours_A": {"Au": [2.16, 2.16, 2.17, 2.18]}, "next_atom_beyond_those_A": 2.99, "Voronoi_volume_A3": 14.2, "Bader_charge_e": -0.89}, "over_the_lowest_form_eV": {"r²SCAN": 0.22}}, {"form": "D", "O": {"height_A": 0.02, "neighbours_A": {"Au": [2.18, 2.21, 2.22]}, "next_atom_beyond_those_A": 2.59, "Voronoi_volume_A3": 13.1, "Bader_charge_e": -0.87}, "over_the_lowest_form_eV": {"r²SCAN": 0.28}}], "lowest_form_over_the_lowest_state_of_O_here_eV": {"r²SCAN": 0.0, "PBEsol": 0.0, "RPBE": 0.0}, "main_hops": [{"hop": 1, "between_forms": ["D", "D"], "atoms_that_move_A": [["O", 1.02]], "O_at_the_top": {"height_A": 0.03, "neighbours_A": {"Au": [2.3, 2.3, 2.42, 2.42, 2.44, 2.44, 2.8, 2.84]}, "next_atom_beyond_those_A": 3.48, "Voronoi_volume_A3": 12.6, "Bader_charge_e": -0.88}, "top_over_its_two_ends_eV": {"r²SCAN": [0.03, 0.03]}, "top_over_the_lowest_form_eV": {"r²SCAN": 0.31}}, {"hop": 2, "between_forms": ["A", "D"], "atoms_that_move_A": [["O", 1.7]], "O_at_the_top": {"height_A": 0.01, "neighbours_A": {"Au": [2.26, 2.26, 2.26, 2.26]}, "next_atom_beyond_those_A": 2.68, "Voronoi_volume_A3": 12.8, "Bader_charge_e": -0.88}, "top_over_its_two_ends_eV": {"r²SCAN": [0.39, 0.11]}, "top_over_the_lowest_form_eV": {"r²SCAN": 0.39}}, {"hop": 3, "between_forms": ["D", "C"], "atoms_that_move_A": [["O", 2.13]], "O_at_the_top": {"height_A": 0.77, "neighbours_A": {"Au": [2.12, 2.12, 2.14]}, "next_atom_beyond_those_A": 2.71, "Voronoi_volume_A3": 13.8, "Bader_charge_e": -0.88}, "top_over_its_two_ends_eV": {"r²SCAN": [0.22, 0.28]}, "top_over_the_lowest_form_eV": {"r²SCAN": 0.5}}, {"hop": 4, "between_forms": ["B", "D"], "atoms_that_move_A": [["O", 2.54]], "O_at_the_top": {"height_A": 0.91, "neighbours_A": {"Au": [2.11, 2.14, 2.18]}, "next_atom_beyond_those_A": 2.68, "Voronoi_volume_A3": 14.0, "Bader_charge_e": -0.88}, "top_over_its_two_ends_eV": {"r²SCAN": [0.31, 0.22]}, "top_over_the_lowest_form_eV": {"r²SCAN": 0.5}}, {"hop": 5, "between_forms": ["C", "A"], "atoms_that_move_A": [["O", 2.16]], "O_at_the_top": {"height_A": 1.25, "neighbours_A": {"Au": [2.12, 2.13, 2.17]}, "next_atom_beyond_those_A": 2.69, "Voronoi_volume_A3": 13.5, "Bader_charge_e": -0.88}, "top_over_its_two_ends_eV": {"r²SCAN": [0.4, 0.62]}, "top_over_the_lowest_form_eV": {"r²SCAN": 0.62}}], "lowest_route_along_[1-10]": {"hops_in_a_repeat": 3, "repeat_A": {"[1-10]": 2.92, "[33-2]": 0.0}, "highest_hop": 4, "migration_barrier_eV": {"r²SCAN": 0.5, "PBEsol": 0.56, "RPBE": 0.4}}, "lowest_route_along_[33-2]": {"hops_in_a_repeat": 3, "repeat_A": {"[1-10]": 1.46, "[33-2]": 4.84}, "highest_hop": 5, "migration_barrier_eV": {"r²SCAN": 0.62, "PBEsol": 0.71, "RPBE": 0.51}}}], "result": {"in the perfect crystal": {"carried_in_r²SCAN_by": "O as an interstitial", "activation_energy_eV": {"r²SCAN": 0.57, "PBEsol": 0.62, "RPBE": 0.56}}, "along [1-10]": {"carried_in_r²SCAN_by": "O as an interstitial", "activation_energy_eV": {"r²SCAN": 0.5, "PBEsol": 0.56, "RPBE": 0.4}}, "along [33-2]": {"carried_in_r²SCAN_by": "O as an interstitial", "activation_energy_eV": {"r²SCAN": 0.62, "PBEsol": 0.71, "RPBE": 0.51}}, "segregation_energy_eV_negative_if_bound": {"r²SCAN": -0.32, "PBEsol": -0.43, "RPBE": -0.2}, "easiest_top_over_the_lowest_state_in_the_perfect_crystal_eV": {"r²SCAN": 0.18, "PBEsol": 0.13, "RPBE": 0.2}, "easiest_direction_less_the_perfect_crystal_eV": {"r²SCAN": -0.07, "PBEsol": -0.07, "RPBE": -0.17}, "agreement": "The methods agree on the sign. In r²SCAN, PBEsol and RPBE the activation energy is lower along the boundary. They span 0.10 eV, or 59% of the largest.", "with_the_segregation_energy_counted": {"about": "That difference plus the segregation energy is the change in the activation energy of the flux of O, while it's dilute and in equilibrium with the perfect crystal. A strongly bound one soon fills its sites, and then gains less.", "easiest_direction_less_the_perfect_crystal_eV": {"r²SCAN": -0.39, "PBEsol": -0.5, "RPBE": -0.36}, "agreement": "The methods agree on the sign. In r²SCAN, PBEsol and RPBE that flux has a lower activation energy along the boundary. They span 0.14 eV, or 28% of the largest."}, "log10_rates": {"about": "The common logarithm of (kT/h) exp(−E/kT), per second, with that activation energy as E. The prefactor is assumed, and entropies and correlation are left out, so it may be off by a few powers of ten.", "at_100_C": {"easiest direction": {"r²SCAN": 6.1, "PBEsol": 5.3, "RPBE": 7.5, "spread": 2.2}, "perfect crystal": {"r²SCAN": 5.2, "PBEsol": 4.5, "RPBE": 5.3, "spread": 0.8}}, "at_400_C": {"easiest direction": {"r²SCAN": 9.4, "PBEsol": 9.0, "RPBE": 10.2, "spread": 1.2}, "perfect crystal": {"r²SCAN": 8.9, "PBEsol": 8.5, "RPBE": 9.0, "spread": 0.5}}}}, "structures": {"of": "O as an interstitial, at the boundary, relaxed in r²SCAN", "cell_A": [[7.2911, 4.8364, 0.0], [-7.2911, 4.8364, 0.0], [0.0, 0.0, 27.6438]], "boundary_at_z_A": 13.82, "symbols": "Au Au Au Au Au Au Au Au Au Au Au Au Au Au Au Au Au Au Au Au Au Au Au Au Au Au Au Au Au Au Au Au Au Au Au Au Au Au Au Au Au Au Au Au Au Au Au Au Au Au Au Au Au Au Au Au Au Au Au Au Au Au Au Au Au Au Au Au Au Au Au Au Au Au Au Au Au Au Au Au Au Au Au Au Au Au Au Au Au Au Au Au Au Au Au Au Au Au Au Au Au Au Au Au Au Au Au Au Au Au O", "lowest_form_A": [[-2.19, 7.29, 0.0], [-3.65, 5.07, 1.37], [-3.65, 5.07, 26.27], [0.73, 7.29, 0.0], [-0.73, 5.07, 1.37], [-0.73, 5.07, 26.27], [2.19, 2.45, 0.0], [0.73, 0.24, 1.37], [0.73, 0.24, 26.27], [3.65, 7.29, 0.0], [2.19, 5.07, 1.37], [2.19, 5.07, 26.27], [6.56, 7.29, 0.0], [5.1, 5.07, 1.37], [5.1, 5.07, 26.27], [-0.73, 7.7, 2.51], [-2.19, 5.51, 3.83], [-2.19, 8.14, 5.01], [-3.65, 5.94, 6.29], [-0.73, 8.57, 7.49], [-2.2, 6.39, 8.76], [-2.17, 9.01, 9.95], [-3.66, 6.81, 11.3], [-0.64, 9.44, 12.45], [-2.18, 7.18, 13.83], [-0.64, 9.44, 15.21], [-3.66, 6.81, 16.35], [-2.17, 9.01, 17.71], [-2.2, 6.38, 18.89], [-0.73, 8.57, 20.16], [-3.65, 5.94, 21.36], [-2.19, 8.13, 22.63], [-2.19, 5.51, 23.82], [-0.73, 7.7, 25.14], [2.19, 7.7, 2.51], [0.73, 5.51, 3.83], [0.73, 8.14, 5.01], [-0.73, 5.94, 6.29], [2.19, 8.57, 7.49], [0.73, 6.37, 8.78], [0.74, 9.0, 9.94], [-0.77, 6.86, 11.26], [2.19, 9.27, 12.41], [0.71, 7.19, 13.83], [2.19, 9.27, 15.25], [-0.77, 6.85, 16.39], [0.74, 8.99, 17.71], [0.73, 6.36, 18.87], [2.19, 8.56, 20.17], [-0.73, 5.94, 21.36], [0.73, 8.14, 22.64], [0.73, 5.51, 23.82], [2.19, 7.7, 25.14], [3.65, 2.86, 2.51], [2.19, 0.67, 3.83], [2.19, 3.3, 5.02], [0.73, 1.11, 6.29], [3.64, 3.74, 7.5], [2.19, 1.56, 8.79], [2.19, 4.16, 10.03], [0.74, 1.97, 11.3], [3.87, 4.64, 12.39], [2.19, 1.92, 13.83], [3.87, 4.64, 15.26], [0.75, 1.97, 16.35], [2.19, 4.15, 17.62], [2.19, 1.55, 18.86], [3.64, 3.74, 20.15], [0.73, 1.1, 21.36], [2.19, 3.3, 22.63], [2.19, 0.67, 23.82], [3.65, 2.86, 25.14], [5.1, 7.7, 2.51], [3.64, 5.51, 3.83], [3.65, 8.14, 5.01], [2.19, 5.94, 6.3], [5.11, 8.57, 7.49], [3.64, 6.37, 8.78], [3.63, 9.0, 9.94], [2.19, 6.72, 11.29], [5.01, 9.44, 12.45], [3.67, 7.19, 13.83], [5.01, 9.44, 15.21], [2.19, 6.72, 16.37], [3.63, 8.99, 17.71], [3.64, 6.36, 18.87], [5.11, 8.57, 20.16], [2.19, 5.94, 21.36], [3.65, 8.14, 22.64], [3.64, 5.51, 23.82], [5.1, 7.7, 25.14], [8.02, 7.7, 2.51], [6.56, 5.51, 3.83], [6.56, 8.14, 5.01], [5.1, 5.94, 6.29], [8.03, 8.58, 7.5], [6.57, 6.39, 8.76], [6.55, 9.01, 9.95], [5.15, 6.86, 11.26], [7.8, 9.48, 12.39], [6.55, 7.18, 13.83], [7.8, 9.47, 15.26], [5.14, 6.85, 16.39], [6.54, 9.01, 17.71], [6.57, 6.38, 18.89], [8.03, 8.57, 20.15], [5.1, 5.94, 21.36], [6.56, 8.13, 22.63], [6.56, 5.51, 23.82], [8.02, 7.7, 25.14], [2.19, 4.11, 13.83]], "top_of_the_easiest_route_A": [[-2.19, 7.29, 0.0], [-3.65, 5.07, 1.37], [-3.65, 5.07, 26.27], [0.73, 7.29, 0.0], [-0.73, 5.07, 1.37], [-0.73, 5.07, 26.27], [2.19, 2.45, 0.0], [0.73, 0.24, 1.37], [0.73, 0.24, 26.27], [3.65, 7.29, 0.0], [2.19, 5.07, 1.37], [2.19, 5.07, 26.27], [6.56, 7.29, 0.0], [5.1, 5.07, 1.37], [5.1, 5.07, 26.27], [-0.73, 7.7, 2.5], [-2.18, 5.52, 3.82], [-2.18, 8.14, 5.01], [-3.64, 5.95, 6.27], [-0.7, 8.59, 7.47], [-2.13, 6.39, 8.7], [-2.15, 9.05, 9.93], [-3.44, 6.86, 11.07], [-0.73, 9.44, 12.43], [-2.11, 7.25, 13.87], [-0.68, 9.45, 15.2], [-3.67, 6.81, 16.39], [-2.2, 9.02, 17.71], [-2.21, 6.39, 18.9], [-0.74, 8.58, 20.17], [-3.66, 5.95, 21.37], [-2.2, 8.14, 22.64], [-2.19, 5.51, 23.82], [-0.73, 7.7, 25.14], [2.19, 7.7, 2.5], [0.74, 5.52, 3.82], [0.75, 8.14, 5.0], [-0.71, 5.95, 6.26], [2.21, 8.58, 7.5], [0.75, 6.38, 8.75], [0.74, 9.01, 9.96], [-0.65, 6.81, 11.32], [2.14, 9.06, 12.42], [0.73, 7.13, 13.89], [2.16, 9.4, 15.24], [-0.79, 6.85, 16.42], [0.71, 9.0, 17.7], [0.71, 6.38, 18.89], [2.17, 8.58, 20.16], [-0.74, 5.94, 21.37], [0.72, 8.14, 22.64], [0.72, 5.51, 23.82], [2.18, 7.7, 25.14], [3.65, 2.87, 2.5], [2.19, 0.68, 3.82], [2.19, 3.3, 5.01], [0.74, 1.12, 6.27], [3.65, 3.74, 7.49], [2.18, 1.52, 8.76], [2.19, 4.1, 9.98], [0.68, 1.96, 11.27], [3.67, 4.54, 12.48], [2.0, 2.76, 14.14], [3.74, 4.64, 15.26], [0.68, 1.95, 16.46], [2.17, 4.17, 17.69], [2.18, 1.55, 18.9], [3.63, 3.75, 20.17], [0.72, 1.11, 21.37], [2.18, 3.3, 22.65], [2.18, 0.68, 23.83], [3.64, 2.87, 25.14], [5.11, 7.7, 2.5], [3.65, 5.52, 3.82], [3.65, 8.14, 5.01], [2.2, 5.94, 6.28], [5.12, 8.58, 7.49], [3.66, 6.38, 8.76], [3.67, 8.99, 9.98], [2.2, 6.64, 11.24], [5.17, 9.4, 12.44], [3.65, 7.15, 13.88], [5.02, 9.45, 15.19], [2.18, 6.79, 16.4], [3.63, 9.02, 17.69], [3.63, 6.39, 18.89], [5.08, 8.58, 20.18], [2.17, 5.95, 21.36], [3.63, 8.14, 22.65], [3.64, 5.51, 23.82], [5.1, 7.7, 25.14], [8.02, 7.7, 2.5], [6.56, 5.51, 3.82], [6.57, 8.14, 5.01], [5.11, 5.95, 6.28], [8.04, 8.58, 7.5], [6.57, 6.4, 8.76], [6.57, 9.03, 9.96], [5.08, 6.8, 11.29], [8.0, 9.4, 12.46], [6.49, 7.18, 13.82], [7.86, 9.52, 15.31], [5.11, 6.84, 16.4], [6.52, 9.02, 17.74], [6.54, 6.38, 18.92], [8.01, 8.58, 20.17], [5.09, 5.95, 21.37], [6.55, 8.14, 22.64], [6.56, 5.52, 23.82], [8.02, 7.7, 25.14], [2.93, 1.31, 12.91]]}, "run_times": ["search for forms and paths on the learned potential PET-MAD, 18 runs (108 to 111 atoms): 1 to 290 s each on 8 vCPUs (AMD EPYC, AMD EPYC 9755, Intel Xeon).", "search for forms and paths on the learned potential PET-MAD, 2 runs (110 to 111 atoms): 22 to 794 s each on 16 vCPUs (AMD EPYC, AMD EPYC 9755).", "r²SCAN relaxations of forms, paths and saddles in the DFT code, 24 runs (109 to 111 atoms): 109 to 3,113 s each on 16 vCPUs (AMD EPYC, AMD EPYC 9755, Intel Xeon, Intel Xeon 6975P-C).", "force constants on the learned potential PET-MAD, from which DFT's optimiser starts (110 atoms): 46 s on 8 vCPUs (AMD EPYC 9755).", "r²SCAN relaxations of forms, paths and saddles in the DFT code (110 atoms): 12 s on one H100.", "r²SCAN single point, with a search for lower electronic states, in the DFT code, 14 runs (108 to 111 atoms): 44 to 61 s each on one H100.", "PBEsol stresses of the perfect crystal, for its lattice, in the DFT code (1 atoms): 5 s on 16 vCPUs (AMD EPYC).", "PBEsol single point, with a search for lower electronic states, in the DFT code, 7 runs (108 to 111 atoms): 24 to 32 s each on one H100.", "RPBE stresses of the perfect crystal, for its lattice, in the DFT code (1 atoms): 8 s on 16 vCPUs (AMD EPYC).", "RPBE single point, with a search for lower electronic states, in the DFT code, 7 runs (108 to 111 atoms): 16 to 35 s each on one H100.", "r²SCAN single point, with a search for lower electronic states, in the DFT code, 2 runs (108 to 110 atoms): 383 to 831 s each on 16 vCPUs (AMD EPYC 9755, Intel Xeon 6975P-C).", "PBEsol single point, with a search for lower electronic states, in the DFT code, 2 runs (108 to 110 atoms): 164 to 615 s each on 16 vCPUs (AMD EPYC 9755, Intel Xeon 6975P-C).", "RPBE single point, with a search for lower electronic states, in the DFT code, 2 runs (108 to 110 atoms): 432 to 538 s each on 16 vCPUs (AMD EPYC 9755, Intel Xeon Platinum 8124M).", "r²SCAN relaxations of forms, paths and saddles in the DFT code (108 atoms): 363 s on 8 vCPUs (Intel Xeon)."]}